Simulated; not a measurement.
{"formula": "Cm2Ge2O7", "space_group": "P1", "property": "magnetic ground state among collinear orders", "method": {"name": "r²SCAN", "program": "dft", "known_error": "On compounds of Ce, Yb and the actinides in our tests, it told rightly whether a magnet has a net moment or is an antiferromagnet in 29 of 41, and gave moments to 30 of 43 that have no magnetic order."}, "notes": ["The moments are spins alone, and a site's is that within a sphere whose radius is about 0.4 of its atom's shortest bond.", "A label such as Cm1 counts that element's sites, in the structure's order.", "The values with spin–orbit coupling rest on a further run, with no atom moved and the spins started along c. All the others leave it out.", "Nearly all the compounds of Cm from which the hull is built are copies of like elements' compounds, so a missing competing phase is likelier than usual.", "The gap in r²SCAN is typically 20 to 30% too narrow, by our tests.", "With spin–orbit coupling a gap in r²SCAN is usually too narrow, so it needn't be nearer the real one than the gap without."], "caution": "Some of these results are doubtful; see the notes after them.", "values": {"magnetic_order": "ferrimagnetic", "kind_of_order_is_decided_in_this_method": true, "net_moment_μB_per_formula_unit": 0.0, "site_moments_μB": {"Cm1": 6.35, "Cm2": -6.37, "Cm3": 6.45, "Cm4": -6.44}, "with_spin_orbit": {"sizes_of_spin_moments_μB": {"Cm": {"from": 6.17, "to": 6.27}}}, "without_it_on_the_same_k_points": {"sizes_of_spin_moments_μB": {"Cm": {"from": 6.35, "to": 6.45}}}, "list_of_orders": [{"order": "spins opposed in all of the Cm1–Cm2 pairs at 3.65 Å, all of the Cm2–Cm3 pairs at 3.71 Å, none of the Cm1–Cm2 pairs at 3.83 Å, all of the Cm1–Cm4 pairs at 3.93 Å and all of the Cm3–Cm4 pairs at 4.02 Å", "energy_meV_per_magnetic_atom": -6.3}, {"order": "spins opposed in all of the Cm1–Cm2 pairs at 3.65 Å, all of the Cm2–Cm3 pairs at 3.71 Å, none of the Cm1–Cm2 pairs at 3.83 Å, all of the Cm1–Cm4 pairs at 3.93 Å and none of the Cm3–Cm4 pairs at 4.02 Å", "energy_meV_per_magnetic_atom": -6.0}, {"order": "the ground state's order (spins opposed in all of the Cm1–Cm2 pairs at 3.65 Å, all of the Cm2–Cm3 pairs at 3.71 Å, all of the Cm1–Cm2 pairs at 3.83 Å, all of the Cm1–Cm4 pairs at 3.93 Å and all of the Cm3–Cm4 pairs at 4.02 Å)", "energy_meV_per_magnetic_atom": -6.0}, {"order": "parallel spins", "energy_meV_per_magnetic_atom": 0}]}, "structure": {"cell": {"a": 6.814, "b": 6.943, "c": 6.983, "alpha": 64.53, "beta": 87.19, "gamma": 88.12}, "sites": [["Cm", "1a", 0, 0, 0], ["Cm", "1a", 0.0573, 0.509, 0.4834], ["Cm", "1a", 0.296, 0.9783, 0.4915], ["Cm", "1a", 0.5696, 0.4237, 0.8396], ["Ge", "1a", 0.1033, 0.4728, 0.9701], ["Ge", "1a", 0.4651, 0.8629, 0.0342], ["Ge", "1a", 0.5647, 0.4191, 0.3463], ["Ge", "1a", 0.7998, 0.9873, 0.5033], ["O", "1a", 0.0152, 0.6114, 0.1134], ["O", "1a", 0.2441, 0.6051, 0.7287], ["O", "1a", 0.2435, 0.2387, 0.1001], ["O", "1a", 0.2893, 0.9555, 0.8444], ["O", "1a", 0.3401, 0.7879, 0.2804], ["O", "1a", 0.3418, 0.3246, 0.4769], ["O", "1a", 0.5564, 0.5999, 0.0745], ["O", "1a", 0.6151, 0.8163, 0.6506], ["O", "1a", 0.6537, 0.0445, 0.9684], ["O", "1a", 0.663, 0.1985, 0.3023], ["O", "1a", 0.708, 0.4851, 0.5033], ["O", "1a", 0.9153, 0.383, 0.8607], ["O", "1a", 0.9651, 0.8759, 0.3749], ["O", "1a", 0.9691, 0.0966, 0.6107]], "relaxed_in": "r²SCAN", "starting_structure": "a guess, made by putting other elements into another crystal's structure, with its cell estimated from like compounds, by learned potentials and a fit to DFT's volumes"}, "ground_state": {"method": "r²SCAN", "program": "dft", "energy_above_hull_meV_per_atom": 0}, "notes_on_the_results": {"notes": ["By their coarse meshes of k-points, the list's energies can be several meV off.", "Its opposed Cm moments are equal, as in an antiferromagnet, and it counts as ferrimagnetic only because no symmetry relates their sites. Spins are opposed in all of the Cm1–Cm2 pairs at 3.65 Å and in all of the Cm2–Cm3 pairs at 3.71 Å.", "No state is clearly lower than this one, of those found from 35 collinear starts. The list's distances and energies, per Cm, are from rougher runs with fewer k-points, on the structure relaxed from parallel spins. With the full k-points, and relaxed only where that promised a gain, this state lies 6.0 meV per Cm below parallel spins. Relaxing this order promised next to no gain, so its structure is the one to which the parallel start relaxed. The list leaves out further states, from −5.8 up."]}}